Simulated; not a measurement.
{"reaction": "Si(CH3)3(N(CH3)2) + cyclo[OSiH2OSiH2OSiH2] → Si(CH3)3(OSiH2OSiH2OSiH2N(CH3)2)", "site": "cyclo[OSiH2OSiH2OSiH2] stands for a siloxane ring of three Si. The surface is silica.", "what": "Exchange, which opens the ring. It breaks Si–N and Si–O, and makes Si–O and Si–N.", "about": "In area-selective deposition, unwanted growth often starts at a few sites or flaws of the surface that should stay bare. This is one first reaction at such a site, of a precursor, a fragment of one, an inhibitor, a co-reactant or a by-product. The second reactant is a small molecule that stands for one site of a surface, and its other groups only cap the bonds that would go on into the solid. It's free in the gas, so it lacks the solid's stiffness, crowding and neighbouring sites, and a cap that bends round and binds can set a value or a trend. Each molecule is taken as a monomer, though some dimerise, as many of Al's do. The entropies and rates are those of two free molecules, so they don't give a chance of sticking to a surface. The reaction was listed by rule, so the same pair may react faster in another way, and its molecules may never have been made. A complex may be held by a cap, and needn't be the lowest. Formulas show which atoms were joined at the start, and no multiple bonds.", "method": {"program": "PySCF 2.15.1, in Gaussian basis sets with density fitting. Elements beyond Kr have scalar-relativistic core potentials, and lighter ones no relativity.", "search": "The learned potential OrbMol-v2 searched each molecule's shapes, conformers and spins. It sought the path from random guesses with the bonds half made, and by drawing the free molecules together, and followed each saddle down on both sides. Isomers of one complex are taken to interconvert freely.", "structures": "The lowest few forms of each molecule and the lowest path's saddles were relaxed in ωB97X-D3(BJ), in def2-TZVP with def2-SVP on C and H. So were that path's intermediates, and the reactants' complex and the deepest one where the potential binds them by over 34 kJ/mol, in one whole spin. That functional also gave the harmonic vibrations (by finite differences), the dipoles, the Mayer bond orders and the Hirshfeld charges, whose free atoms are spherical, spin-restricted Hartree–Fock ones.", "energies": "Single points on those structures in def2-TZVPD, with no counterpoise correction. ωB97M-V is the main method, and each molecule has the spin that is lowest in it. Open shells are unrestricted, and so is a singlet saddle, pair's complex or molecule with a partly filled d shell, where ωB97X-D3(BJ) finds that lower. Those states were tested for stability only in that functional, from which the others start. The d⁰ molecules of Cr, Ru and Os were tested too, unless a doubt says otherwise, but are taken as open shells only where all four functionals prefer that by 8 kJ/mol or more, since exact exchange favours it. Other singlet molecules are restricted and untested. r²SCAN has no exact exchange, and usually puts barriers too low. Spin–orbit coupling is left out, but for the levels of free O, OH and halogen atoms, which are from separate first-order PBE0 runs in our DFT code.", "thermal_terms": "Ideal gases at 1 bar, of rigid rotors with unscaled harmonic vibrations, each in one conformer. The entropy of modes under about 100 cm⁻¹ is damped by Grimme's formula. All the methods share these terms.", "rates": "Transition-state theory from the free reactants over each saddle, with Eckart's tunnelling. That is in series with their meeting, as hard spheres 5 Å across, and with the products' parting, by detailed balance with such a meeting (or for a single product, with its falling apart at kT/h). They're forward rates, in the limit of high pressure, with any complex in a steady state. An error of 10 kJ/mol changes one eightfold at 300 °C. The shared entropies' error can be tenfold too, and isn't in the spread."}, "known_errors": ["Against measurements on small molecules, ωB97M-V missed three of our five marks. Its reaction enthalpies are off by 7 kJ/mol on average (8%) in 27 cases with no transition metal, which passed, and by 20 (24%) in 14 with one, which missed. Its 16 rates of abstraction are off threefold on average, which passed. Its 12 other rates are off twentyfold, and their changes between like cases by 106%, which missed. The worst are its only two of transition metals: Ti(NMe2)4 with NH3 is ten million times too slow, for no known reason, and Fe(CO)4 with H2, which changes spin, 20,000 times too fast. Its 20 activation energies are off by 7 kJ/mol (42%), which missed. In that order CCSD(T), which lacks that Ti case, is off by 6%, 16%, elevenfold, eightfold and 21%. Four more cases have no calculated rate. Nearly all the rates are of silanes and germanes, and none is of Mo, W, Ru, Rh or Ir, nor of an exchange between centres, a silylation, an addition to an oxo or a transfer of O.", "In 47 random cases with a rate, most of them small, a separate search from other random starts gave one over ten times higher in 1 (2%), by 300,000 times, and over ten times lower in 2.", "DFT refines only the potential's lowest saddle for a stage, unless that fails. ", "No site's model was checked against a measurement on a surface. So a small difference between two sites may be chance."], "molecules": {"Si(CH3)3(N(CH3)2)": {"spin": "singlet", "reacting_bonds": ["Si–N 1.74 Å, order 1.07"], "charges_e": ["Si +0.41"], "dipole_D": 0.31, "symmetry_number": 1}, "cyclo[OSiH2OSiH2OSiH2]": {"spin": "singlet", "reacting_bonds": ["Si–O 1.64 Å, order 1.11"], "charges_e": ["Si +0.51"], "dipole_D": 0.0, "symmetry_number": 6}, "Si(CH3)3(OSiH2OSiH2OSiH2N(CH3)2)": {"spin": "singlet", "reacting_bonds": ["Si–O 1.66 Å, order 1.03", "Si–N 1.71 Å, order 1.12"], "charges_e": ["Si +0.45", "Si +0.43"], "dipole_D": 1.37, "symmetry_number": 1}}, "the_parted_bond_in_the_product": "Si–N 4.55 Å, order 0.00", "reaction_enthalpy_at_298_K_kJ_mol": {"ωB97M-V": -52.5, "PW6B95-D3(BJ)": -57.7, "PBE0-D3(BJ)": -54.3, "r²SCAN-D4": -52.1, "range": "5.6 kJ/mol, 10% of their mean size", "signs": "agree"}, "of_which_zero_point_kJ_mol": 3.8, "reaction_entropy_at_298_K_J_mol_K": -156.9, "ωB97M-V_reaction_free_energy_at_1_bar_kJ_mol": {"100 °C": 7.1, "200 °C": 24.3, "300 °C": 41.4, "400 °C": 58.5}, "paths": [{"whole_spin": "singlet", "tries": 128, "path": "The lowest found. A lower one may exist.", "stages": [{"saddle_between": "the reactants' complex and the product, by descents in DFT", "imaginary_mode_cm-1": "126i", "enthalpy_over_the_free_reactants_at_298_K_kJ_mol": {"ωB97M-V": 89.3, "PW6B95-D3(BJ)": 87.4, "PBE0-D3(BJ)": 88.9, "r²SCAN-D4": 92.9, "range": "5.5 kJ/mol, 6% of their mean size", "signs": "agree"}, "of_which_zero_point_kJ_mol": 11.0, "entropy_at_298_K_J_mol_K": -213.3, "parting": ["Si–N 2.01 Å, order 0.64", "Si–O 1.99 Å, order 0.51"], "forming": ["Si–O 1.91 Å, order 0.58", "Si–N 1.85 Å, order 0.78"], "charge_on_the_first_reactants_atoms_e": 0.19, "structure_Å": "C 0.00 0.00 0.00; H 0.49 0.32 -0.93; H 0.07 0.82 0.73; H -1.06 -0.21 -0.21; N 0.67 -1.20 0.53; C -0.08 -1.69 1.71; H -1.12 -1.91 1.43; H -0.09 -0.92 2.51; H 0.39 -2.59 2.11; Si 0.97 -2.72 -0.74; C 1.17 -4.61 -0.89; H 0.56 -4.99 -1.72; H 2.21 -4.93 -1.09; H 0.84 -5.13 0.03; C -0.89 -2.76 -1.20; H -1.38 -1.79 -1.36; H -0.97 -3.32 -2.14; H -1.49 -3.32 -0.46; C 1.86 -1.92 -2.18; H 2.93 -2.20 -2.18; H 1.41 -2.30 -3.12; H 1.80 -0.83 -2.21; O 2.96 -1.31 2.59; Si 4.26 -2.16 3.06; H 5.42 -1.27 3.30; H 3.92 -2.92 4.29; O 4.65 -3.19 1.84; Si 3.62 -3.82 0.72; H 4.38 -4.01 -0.53; H 3.10 -5.10 1.24; O 2.40 -2.73 0.52; Si 2.39 -0.83 1.11; H 3.37 -0.57 0.03; H 2.04 0.57 1.54"}], "lowest_complexes_found": [{"what": "the reactants' complex", "enthalpy_over_the_free_reactants_at_298_K_kJ_mol": {"ωB97M-V": -24.7, "PW6B95-D3(BJ)": -24.6, "PBE0-D3(BJ)": -22.5, "r²SCAN-D4": -20.9, "range": "3.8 kJ/mol, 16% of their mean size", "signs": "agree"}, "entropy_at_298_K_J_mol_K": -176.7, "parting": ["Si–N 1.79 Å, order 0.88", "Si–O 1.66 Å, order 1.00"], "forming": ["Si–O 3.16 Å, order 0.00", "Si–N 2.41 Å, order 0.26"], "charge_on_the_first_reactants_atoms_e": 0.18}]}], "rates": {"°C": [100, 200, 300, 400], "log10_rate_constant_cm3_per_molecule_and_s": {"ωB97M-V": [-30.0, -27.2, -25.3, -23.9], "PW6B95-D3(BJ)": [-29.8, -27.0, -25.1, -23.8], "PBE0-D3(BJ)": [-30.0, -27.1, -25.3, -23.9], "r²SCAN-D4": [-30.5, -27.6, -25.6, -24.2], "range": [0.7, 0.6, 0.5, 0.4]}, "ωB97M-V_log10_chance_per_collision": [-20.5, -17.7, -15.8, -14.5], "ωB97M-V_limited_at_300_°C_by": "a saddle", "ωB97M-V_tunnelling_factor_at_the_highest_saddle": [1.0, 1.0, 1.0, 1.0]}, "run_times": ["search over shapes, conformers and spins, with the learned potential OrbMol-v2, 2 runs (12 to 22 atoms): 23 to 74 s each on 4 vCPUs (AMD EPYC, Intel Xeon).", "ωB97X-D3(BJ) relaxations and vibrations, and single points in four functionals, in PySCF, 2 runs (12 to 22 atoms): 376 to 660 s each on 8 vCPUs (AMD EPYC).", "search over shapes, conformers and spins, with the learned potential OrbMol-v2 (34 atoms): 147 s on 16 vCPUs (Intel Xeon).", "ωB97X-D3(BJ) relaxations and vibrations, and single points in four functionals, in PySCF (34 atoms): 4,781 s on 32 vCPUs (AMD EPYC).", "search for a reaction's path, with the learned potential OrbMol-v2, 2 runs (34 atoms): 1,378 to 1,941 s each on 16 vCPUs (AMD EPYC, Intel Xeon).", "ωB97X-D3(BJ) saddle search and vibrations, and single points in four functionals, in PySCF (34 atoms): 5,368 s on 32 vCPUs (AMD EPYC).", "ωB97X-D3(BJ) relaxation of a complex, its vibrations, and single points in four functionals, in PySCF (34 atoms): 4,613 s on 32 vCPUs (Intel Xeon)."]}